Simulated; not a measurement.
{"material": "P6₃/mmc PtSn(10-10) on R3m MoS₂(0001)", "family": "metals on semiconductors and insulators", "design": {"substrate": "MoS2 R3m", "film": "PtSn", "fit": 1}, "method": "One abrupt interface between two stoichiometric slabs in vacuum, at 0 K, with the film strained to the substrate. Indices are on the axes of each space group's standard setting. Each crystal was relaxed beforehand in r²SCAN+rVV10 in VASP. The learned potential PET-MAD ranked its faces and endings, and with D3 chose the arrangement, and but for magnetic metals and some other magnets set the film's thinning and inner displacements and each slab's far face, which DFT holds as they are. r²SCAN+rVV10 in our DFT code (PAW, 480 eV, dipole correction) relaxed up to 6 Å on each side of the interface, and the same atoms of each slab alone, for up to three pairs of endings. The values are those of the pair with the highest work of separation less the cost of its two cuts, which is the potential's less what the bare slabs gain in DFT. Band edges are those of the unstrained bulk crystals in HSE06, plus any spin–orbit shift from r²SCAN in VASP, lined up by the atoms' potentials in each slab's middle, and followed to the interface along any field there.", "check_against_measurements": {"summary": "The barriers were compared with published measurements on 249 pairs, whatever face was measured and with a pair's two barriers related by its measured gap, and were 0.45 eV off for electrons and 0.53 for holes (root mean square), with the largest misses on wide gaps. Their differences between two substrates under one metal beat predicting none, though for electrons only narrowly without the gaps of over 5 eV, but those between two metals on one substrate didn't: they were 0.44 eV off against 0.38, though 70% of those measured at 0.2 eV or more had the right sign. The works were compared with those of 62 pairs, mostly from liquid drops on ceramics or glass and then raised by 28% (the median by which the solid metals' calculated surface energies exceed their liquids' measured surface tensions), and were 0.76 J/m² too high on average, most of all on nitrides, SiC and diamond, and their differences were worse than predicting none (1.04 against 0.54 J/m²). The dipole is unchecked. Where two metals' barriers were calculated to differ by 0.65 eV or more, the measured difference was typically a third of that, so a ranking of metals is the calculation's, and may not hold in real contacts. The 25 electron barriers that were calculated at 0.6 eV or less, with 1.5 eV or more for holes, were 0.5 eV too low on average. About a fifth of the library was added after this comparison: most of its magnets, ordered alloys and semimetals, every crystal of over 24 atoms, and those with Pr, Nd or a noble gas. Eleven electron barriers with those metals, seven of them Cr's, were then 0.77 eV off, or 0.43 without Cr on BN, which was 2.2 eV too low. Three more were stopped unfinished.", "properties": {"electron barrier": {"bar": "missed, with an error in a change of substrate of 0.63 eV, against a bar of 0.40 and 1.31 for predicting no change", "least_change_taken_as_resolved": "0.65 eV"}, "hole barrier": {"bar": "missed, with an error in a change of substrate of 0.80 eV, against a bar of 0.40 and 1.71 for predicting no change", "least_change_taken_as_resolved": "0.8 eV"}}, "failed": {"a barrier's change between two metals on one substrate": "an error of 0.44 eV, against a bar of 0.40 and 0.38 for predicting no change", "work of separation": "an error in a change of 1.04 J/m², against a bar of 0.45 and 0.54 for predicting no change"}}, "known_limit": "Against measurements of liquid metals on crystals with a gap, this method's works of separation did worse than predicting no change. They are those of ideal, clean faces, and can be many times the measured ones, above all on diamond, SiC and nitrides. Our DFT code often warns that a k-mesh, which is shifted off Γ, lacks the crystal's symmetry. For 107 bulk crystals with that warning, the HSE06 gaps were within 0.1 eV of VASP's. Its effect on the slabs is untested.", "warnings": ["Nothing tests how far the two crystals would react in time, or whether this interface could be grown. Other faces, endings or oxygen contents can give very different values."], "substrate": {"formula": "MoS2", "space_group": "R3m", "lattice_lengths_A": [3.178, 3.178, 18.608], "face": "(0001)", "cells_in_the_ending": 1, "outer_planes_before_relaxing": "S, Mo at 1.6 Å", "on_the_relaxed_bare_face": "each element's outermost atom lies at a depth of 0.0 Å for S and 1.6 Å for Mo", "hse06_gap_eV": 1.41, "r2scan_rvv10_gap_without_spin_orbit_coupling_eV": 1.02, "spin_orbit_coupling_included": true, "bare_ionisation_energy_eV": 5.74, "bare_electron_affinity_eV": 4.32}, "film": {"formula": "PtSn", "space_group": "P6_3/mmc", "lattice_lengths_A": [4.128, 4.128, 5.466], "face": "(10-10)", "cells_in_the_ending": 1, "outer_planes_before_relaxing": "Sn, Pt₂ at 1.2 Å, Sn at 2.4 Å", "on_the_relaxed_bare_face": "each element's outermost atom lies at a depth of 0.0 Å for Sn and 1.1 Å for Pt", "note": "The lattice lengths are the unstrained crystal's, and the bare levels the strained film's.", "bare_work_function_eV": 4.55}, "fit": "3 cells of PtSn(10-10) on 8 of MoS₂(0001), with [0001] along [10-10], in 70.0 Å² and 144 atoms; the film is strained by +2.6% and +0.7% in the plane and −1.8% along its normal", "values": {"electron_barrier_eV": 0.46, "hole_barrier_eV": 0.95, "work_of_separation_J_per_m2": 0.44, "shortest_distance_across_A": 2.81, "interface_dipole_eV": -0.24}, "standard_errors": {}, "definitions": {"electron_barrier_eV": "The substrate's conduction edge less the Fermi level.", "hole_barrier_eV": "The Fermi level less the substrate's valence edge.", "work_of_separation_J_per_m2": "The energy to part the interface into two relaxed slabs, with the film still strained.", "shortest_distance_across_A": "The shortest distance between an atom of the substrate and one of the film.", "interface_dipole_eV": "How far joining raises the film's levels against the substrate's, from where a common vacuum level puts them."}, "search": ["the learned potential PET-MAD, with D3's dispersion, relaxed 32 placings, and has a work of separation of 0.65 J/m² for this one", "MoS₂ ends, before relaxing and in one cell of its face, in S, Mo at 1.6 Å", "PtSn ends, before relaxing and in one cell of its face, in Sn, Pt₂ at 1.2 Å, Sn at 2.4 Å"], "other_endings": [], "bonding": "shortest distance across 2.81 Å (Sn–S, the film's atom first); contacts within 1.17 times their covalent radii and 0.7 Å of both atoms' shortest: Sn–S 1.4 per nm² at 2.81 Å", "structure": {"cell_A": [[0.0, 5.504, 0.0], [-12.71, 0.0, 0.0], [0.0, 0.0, 50.4]], "symbols": "S Mo S S Mo S S Mo S S Mo S S Mo S S Mo S S Mo S S Mo S S Mo S S Mo S S Mo S S Mo S S Mo S S Mo S S Mo S S Mo S S Mo S S Mo S S Mo S S Mo S S Mo S S Mo S S Mo S S Mo S S Mo S S Mo S S Mo S S Mo S S Mo S S Mo S S Mo S S Mo S Sn Pt Pt Sn Sn Pt Pt Sn Sn Pt Pt Sn Sn Pt Pt Sn Sn Pt Pt Sn Sn Pt Pt Sn Sn Pt Pt Sn Sn Pt Pt Sn Sn Pt Pt Sn Sn Pt Pt Sn Sn Pt Pt Sn Sn Pt Pt Sn", "substrate_atoms": 96, "positions_from_the_learned_potential_A": [[-7.95, 0.93, 6.99], [-7.95, 2.76, 8.54], [-7.95, 0.93, 10.1], [-9.53, 0.0, 13.13], [-9.53, 1.83, 14.68], [-9.53, 0.0, 16.24], [-9.53, 1.83, 19.33], [-7.94, 0.92, 20.89], [-9.53, 1.83, 22.44], [-7.94, 0.91, 25.47], [-7.93, 2.76, 27.03], [-7.9, 0.91, 28.55], [-9.53, 3.68, 6.99], [-9.54, 0.01, 8.54], [-9.53, 3.68, 10.1], [-11.12, 2.75, 13.13], [-11.12, 4.59, 14.68], [-11.12, 2.75, 16.24], [-11.12, 4.59, 19.33], [-9.53, 3.67, 20.89], [-11.12, 4.59, 22.44], [-9.52, 3.67, 25.47], [-9.52, 5.48, 27.04], [-9.52, 3.66, 28.61], [-4.77, 0.93, 6.99], [-4.77, 2.76, 8.54], [-4.77, 0.93, 10.1], [-6.36, 0.0, 13.13], [-6.36, 1.83, 14.68], [-6.36, 0.0, 16.24], [-6.36, 1.83, 19.33], [-4.77, 0.92, 20.89], [-6.36, 1.83, 22.44], [-4.76, 0.9, 25.45], [-4.75, 2.74, 27.02], [-4.74, 0.9, 28.55], [-6.36, 3.68, 6.99], [-6.36, 0.01, 8.54], [-6.36, 3.68, 10.1], [-7.94, 2.75, 13.13], [-7.94, 4.59, 14.68], [-7.94, 2.75, 16.24], [-7.94, 4.59, 19.33], [-6.36, 3.67, 20.89], [-7.94, 4.59, 22.44], [-6.35, 3.65, 25.46], [-6.33, 5.48, 27.01], [-6.33, 3.66, 28.59], [-1.59, 0.93, 6.99], [-1.59, 2.76, 8.54], [-1.59, 0.93, 10.1], [-3.18, 0.0, 13.13], [-3.18, 1.83, 14.68], [-3.18, 0.0, 16.24], [-3.18, 1.83, 19.33], [-1.59, 0.92, 20.89], [-3.18, 1.83, 22.44], [-1.57, 0.91, 25.46], [-1.58, 2.75, 27.02], [-1.6, 0.91, 28.55], [-3.18, 3.68, 6.99], [-3.18, 0.01, 8.54], [-3.18, 3.68, 10.1], [-4.77, 2.75, 13.13], [-4.77, 4.59, 14.68], [-4.77, 2.75, 16.24], [-4.77, 4.59, 19.33], [-3.18, 3.67, 20.89], [-4.77, 4.59, 22.44], [-3.17, 3.65, 25.45], [-3.17, 5.48, 27.0], [-3.17, 3.66, 28.58], [-11.12, 0.93, 6.99], [-11.12, 2.76, 8.54], [-11.12, 0.93, 10.1], [-0.0, 0.0, 13.13], [-0.0, 1.83, 14.68], [-12.71, 0.0, 16.24], [-0.0, 1.83, 19.33], [-11.12, 0.92, 20.89], [-12.71, 1.83, 22.44], [-11.11, 0.91, 25.48], [-11.11, 2.77, 27.03], [-11.13, 0.91, 28.53], [-0.0, 3.68, 6.99], [-0.0, 0.01, 8.54], [-0.0, 3.68, 10.1], [-1.59, 2.75, 13.13], [-1.59, 4.59, 14.68], [-1.59, 2.75, 16.24], [-1.59, 4.59, 19.33], [-0.0, 3.67, 20.89], [-1.59, 4.59, 22.44], [-12.7, 3.66, 25.46], [-0.0, 5.48, 27.02], [-12.71, 3.66, 28.6], [-9.27, 4.12, 43.41], [-11.39, 2.72, 42.44], [-11.38, 0.01, 42.44], [-0.79, 1.36, 41.39], [-11.38, 4.12, 40.12], [-9.26, 2.74, 39.01], [-9.26, 5.49, 39.01], [-11.38, 1.36, 37.9], [-9.26, 4.11, 36.65], [-11.39, 2.74, 35.54], [-11.38, 5.49, 35.53], [-0.79, 1.37, 34.45], [-11.39, 4.1, 33.17], [-9.27, 2.75, 32.09], [-9.27, 5.46, 32.15], [-11.38, 1.33, 31.21], [-0.79, 4.12, 43.41], [-2.91, 2.72, 42.44], [-2.91, 0.01, 42.44], [-5.03, 1.36, 41.39], [-2.91, 4.12, 40.12], [-0.79, 2.74, 39.01], [-0.79, 5.49, 39.01], [-2.91, 1.36, 37.9], [-0.79, 4.11, 36.65], [-2.91, 2.74, 35.53], [-2.91, 5.48, 35.53], [-5.02, 1.36, 34.44], [-2.91, 4.11, 33.15], [-0.79, 2.75, 32.09], [-0.8, 5.46, 32.12], [-2.91, 1.37, 31.14], [-5.03, 4.12, 43.41], [-7.15, 2.72, 42.44], [-7.15, 0.01, 42.44], [-9.27, 1.36, 41.39], [-7.14, 4.12, 40.12], [-5.03, 2.74, 39.01], [-5.03, 5.49, 39.01], [-7.14, 1.36, 37.9], [-5.03, 4.11, 36.65], [-7.14, 2.74, 35.54], [-7.15, 5.49, 35.53], [-9.26, 1.38, 34.46], [-7.14, 4.1, 33.16], [-5.03, 2.75, 32.11], [-5.03, 5.47, 32.1], [-7.16, 1.34, 31.19]], "relaxed_positions_A": [[-7.95, 0.93, 6.99], [-7.95, 2.76, 8.54], [-7.95, 0.93, 10.1], [-9.53, 0.0, 13.13], [-9.53, 1.83, 14.68], [-9.53, 0.0, 16.24], [-9.53, 1.83, 19.33], [-7.94, 0.92, 20.89], [-9.53, 1.83, 22.44], [-7.93, 0.9, 25.46], [-7.93, 2.74, 27.02], [-7.92, 0.9, 28.56], [-9.53, 3.68, 6.99], [-9.54, 0.01, 8.54], [-9.53, 3.68, 10.1], [-11.12, 2.75, 13.13], [-11.12, 4.59, 14.68], [-11.12, 2.75, 16.24], [-11.12, 4.59, 19.33], [-9.53, 3.67, 20.89], [-11.12, 4.59, 22.44], [-9.52, 3.65, 25.46], [-9.52, 5.48, 27.01], [-9.52, 3.65, 28.58], [-4.77, 0.93, 6.99], [-4.77, 2.76, 8.54], [-4.77, 0.93, 10.1], [-6.36, 0.0, 13.13], [-6.36, 1.83, 14.68], [-6.36, 0.0, 16.24], [-6.36, 1.83, 19.33], [-4.77, 0.92, 20.89], [-6.36, 1.83, 22.44], [-4.75, 0.91, 25.46], [-4.75, 2.74, 27.03], [-4.75, 0.9, 28.57], [-6.36, 3.68, 6.99], [-6.36, 0.01, 8.54], [-6.36, 3.68, 10.1], [-7.94, 2.75, 13.13], [-7.94, 4.59, 14.68], [-7.94, 2.75, 16.24], [-7.94, 4.59, 19.33], [-6.36, 3.67, 20.89], [-7.94, 4.59, 22.44], [-6.34, 3.65, 25.46], [-6.34, 5.48, 27.01], [-6.35, 3.66, 28.59], [-1.59, 0.93, 6.99], [-1.59, 2.76, 8.54], [-1.59, 0.93, 10.1], [-3.18, 0.0, 13.13], [-3.18, 1.83, 14.68], [-3.18, 0.0, 16.24], [-3.18, 1.83, 19.33], [-1.59, 0.92, 20.89], [-3.18, 1.83, 22.44], [-1.58, 0.9, 25.46], [-1.58, 2.74, 27.02], [-1.58, 0.9, 28.57], [-3.18, 3.68, 6.99], [-3.18, 0.01, 8.54], [-3.18, 3.68, 10.1], [-4.77, 2.75, 13.13], [-4.77, 4.59, 14.68], [-4.77, 2.75, 16.24], [-4.77, 4.59, 19.33], [-3.18, 3.67, 20.89], [-4.77, 4.59, 22.44], [-3.17, 3.65, 25.47], [-3.17, 5.49, 27.01], [-3.16, 3.66, 28.59], [-11.12, 0.93, 6.99], [-11.12, 2.76, 8.54], [-11.12, 0.93, 10.1], [0.0, 0.0, 13.13], [0.0, 1.83, 14.68], [-12.71, 0.0, 16.24], [0.0, 1.83, 19.33], [-11.12, 0.92, 20.89], [-12.71, 1.83, 22.44], [-11.11, 0.9, 25.46], [-11.11, 2.74, 27.01], [-11.12, 0.9, 28.55], [-0.0, 3.68, 6.99], [-0.0, 0.01, 8.54], [-0.0, 3.68, 10.1], [-1.59, 2.75, 13.13], [-1.59, 4.59, 14.68], [-1.59, 2.75, 16.24], [-1.59, 4.59, 19.33], [0.0, 3.67, 20.89], [-1.59, 4.59, 22.44], [-12.7, 3.65, 25.46], [0.01, 5.48, 27.0], [-12.69, 3.65, 28.58], [-9.27, 4.12, 43.5], [-11.39, 2.73, 42.53], [-11.39, 0.01, 42.53], [-0.8, 1.37, 41.47], [-11.39, 4.12, 40.2], [-9.27, 2.74, 39.1], [-9.27, 5.5, 39.1], [-11.39, 1.37, 37.99], [-9.27, 4.12, 36.73], [-11.39, 2.75, 35.6], [-11.39, 5.49, 35.6], [-0.81, 1.37, 34.55], [-11.39, 4.12, 33.2], [-9.27, 2.75, 32.21], [-9.27, 5.48, 32.24], [-11.39, 1.36, 31.3], [-0.8, 4.12, 43.5], [-2.92, 2.73, 42.53], [-2.92, 0.01, 42.53], [-5.04, 1.37, 41.47], [-2.91, 4.12, 40.2], [-0.8, 2.74, 39.1], [-0.8, 5.5, 39.1], [-2.91, 1.37, 37.99], [-0.8, 4.12, 36.73], [-2.92, 2.75, 35.62], [-2.91, 5.49, 35.62], [-5.02, 1.36, 34.55], [-2.92, 4.12, 33.21], [-0.81, 2.75, 32.22], [-0.81, 5.48, 32.24], [-2.92, 1.37, 31.22], [-5.04, 4.12, 43.5], [-7.15, 2.73, 42.53], [-7.15, 0.01, 42.53], [-9.27, 1.37, 41.47], [-7.15, 4.12, 40.2], [-5.03, 2.74, 39.1], [-5.03, 5.5, 39.1], [-7.15, 1.37, 37.99], [-5.03, 4.12, 36.73], [-7.14, 2.75, 35.61], [-7.15, 5.49, 35.61], [-9.26, 1.38, 34.55], [-7.15, 4.12, 33.2], [-5.03, 2.75, 32.24], [-5.03, 5.48, 32.23], [-7.15, 1.36, 31.27]], "largest_force_eV_per_A": 0.062}, "run_times": ["structure search with the learned potential PET-MAD and D3 (144 atoms): 167 s on 16 vCPUs (AMD EPYC).", "r²SCAN+rVV10 potentials and edges of a bulk crystal in our DFT code (3 atoms): 9 s on 16 vCPUs (AMD EPYC).", "HSE06 band edges of a bulk crystal in our DFT code (3 atoms): 17 s on 16 vCPUs (AMD EPYC).", "r²SCAN+rVV10 relaxation of a slab in our DFT code, 3 runs (48 to 144 atoms): 58 to 978 s each on 16 vCPUs (Intel Xeon).", "r²SCAN+rVV10 single point of a slab in our DFT code (144 atoms): 187 s on 60 vCPUs (AMD EPYC).", "r²SCAN+rVV10 single point of a slab in our DFT code, 2 runs (48 to 96 atoms): 96 to 153 s each on 16 vCPUs (AMD EPYC, Intel Xeon)."]}